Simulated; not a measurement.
{"series": "The slip by 1/6[1 1 -2] on (1 1 1), in the glide set in zinc-blende AlSb, by biaxial strain", "what_changes": "the biaxial strain", "about": "These values are gathered from the members' own records, and the series may have further members that aren't given here. A pair of members is compared in the methods that have both. The methods disagree on it if two put it in opposite orders, each by more than any stated margin, and it's otherwise too close to tell if one is within that margin. Signs are counted likewise. A percentage is null where the mean size is within the margin. Agreement between methods doesn't show that they're right.", "quantities": [{"quantity": "the highest energy on the straight path, in mJ/m²", "methods_and_checks": [{"for": ["−2% of biaxial strain", "+2% of biaxial strain"], "about": "r²SCAN relaxed a member in the DFT code, with plane waves and PAW, and any other functional is a single point on that structure, scaled to its own volume but for HSE06 and TASK. The strain lies in the fault's plane, and the crystal is free along the normal. The energy of slip hasn't been checked against measurements. The effect of strain or of carriers hasn't been checked against measurements."}, {"for": ["none"], "about": "r²SCAN relaxed a member in the DFT code, with plane waves and PAW, and any other functional is a single point on that structure, scaled to its own volume but for HSE06 and TASK. The energy of slip hasn't been checked against measurements."}], "members": [{"member": "−2% of biaxial strain", "r2SCAN": 1210.0, "HSE06": 1223.0, "PBEsol": 1157.0, "LDA": 1188.0}, {"member": "none", "r2SCAN": 1130.0, "HSE06": 1143.0, "PBEsol": 1097.0, "LDA": 1127.0}, {"member": "+2% of biaxial strain", "r2SCAN": 1045.0, "HSE06": 1059.0, "PBEsol": 1022.0, "LDA": 1050.0}], "agreement": {"margin": 5.0, "all methods": {"on_each_member's_sign": {"agree": 3, "disagree": 0}, "on_each_pair's_order": {"agree": 3, "disagree": 0}}, "HSE06 against r2SCAN": {"on_each_member's_sign": {"agree": 3, "disagree": 0}, "on_each_pair's_order": {"agree": 3, "disagree": 0}, "mean_difference": 13.3, "mean_absolute_difference_as_percent_of_the_mean_size": 1.2, "mean_absolute_difference_in_changes_between_members_as_percent_of_their_mean_size": 0.6}, "PBEsol against r2SCAN": {"on_each_member's_sign": {"agree": 3, "disagree": 0}, "on_each_pair's_order": {"agree": 3, "disagree": 0}, "mean_difference": -36.3, "mean_absolute_difference_as_percent_of_the_mean_size": 3.2, "mean_absolute_difference_in_changes_between_members_as_percent_of_their_mean_size": 18.2}, "LDA against r2SCAN": {"on_each_member's_sign": {"agree": 3, "disagree": 0}, "on_each_pair's_order": {"agree": 3, "disagree": 0}, "mean_difference": -6.67, "mean_absolute_difference_as_percent_of_the_mean_size": 0.9, "mean_absolute_difference_in_changes_between_members_as_percent_of_their_mean_size": 16.4}}}]}